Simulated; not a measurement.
{"material": "P4₂/mnm TiO₂(101) on P4₂/m La₂Pd₂O₅(110)", "family": "junctions of semiconductors and insulators", "design": {"substrate": "La2Pd2O5", "film": "TiO2", "fit": 1}, "method": "One abrupt interface between two stoichiometric slabs in vacuum, at 0 K, with the film strained to the substrate. The bulk runs that line the slabs up are on that build too, but HSE06's edges are from an earlier one, and keep the places that they have there against the middle of r²SCAN+rVV10's gap. Indices are on the axes of each space group's standard setting. Each crystal was relaxed beforehand in r²SCAN+rVV10 in VASP. The learned potential PET-MAD ranked its faces and endings, and with D3 chose the arrangement, and but for magnetic metals and some other magnets set the film's thinning and inner displacements and each slab's far face, which DFT at first holds as they are. On earlier builds of our DFT code (PAW, 480 eV, dipole correction), r²SCAN+rVV10 first relaxed up to 6 Å on each side of the interface, and the same atoms of each slab alone, for up to three pairs of endings. The reported pair is the one that then had the highest work of separation less the cost of its two cuts, which is the potential's less what the bare slabs gain in DFT. Our DFT code's own optimiser moved every atom of the film, in the joined cell and alone, and the substrate's outer layers in the joined cell. The bare substrate stayed as it was. Band edges are those of the unstrained bulk crystals in HSE06, plus any spin–orbit shift, lined up by the atoms' potentials in each slab's middle, and followed to the interface along any field there. The spin–orbit shifts of La₂Pd₂O₅ are from r²SCAN in VASP.", "check_against_measurements": {"summary": "The valence offsets were compared with published measurements on 103 pairs, whatever face was measured, and the conduction offsets on 40, many of them derived from measured gaps. They were 0.91 and 0.93 eV off (root mean square). Half of the valence offsets were within 0.38 eV, but 19 missed by over 1 eV, and the worst by 3.9 eV. Sorted afterwards, those with a face that is said to be made neutral by a partly filled plane, or with a warning of a field, did no better than predicting no change, and those with a gap of over 6 eV were about 1.2 eV off. The work and the dipole are unchecked. About a fifth of the library was added after this comparison: most of its magnets, ordered alloys and semimetals, every crystal of over 24 atoms, and those with Pr, Nd or a noble gas.", "properties": {"valence offset": {"bar": "missed, with a mean error in a change of 0.92 eV, against a bar of 0.35 and 1.76 for predicting no change", "least_change_taken_as_resolved": "0.95 eV"}, "conduction offset": {"bar": "missed, with a mean error in a change of 0.70 eV, against a bar of 0.35 and 1.42 for predicting no change", "least_change_taken_as_resolved": "0.95 eV"}}}, "warnings": ["Nothing tests how far the two crystals would react in time, or whether this interface could be grown. Other faces, endings or oxygen contents can give very different values."], "caution": "Some of these results are doubtful; see the notes after them.", "substrate": {"formula": "La2Pd2O5", "space_group": "P4_2/m", "lattice_lengths_A": [6.678, 6.678, 5.611], "face": "(110)", "cells_in_the_ending": 1, "outer_planes_before_relaxing": "LaO₂, Pd at 0.5 Å, LaO₂ at 1.0 Å, Pd at 1.4 Å", "on_the_relaxed_bare_face": "each element's outermost atom lies at a depth of 0.0 Å for O, 0.2 Å for La and 0.4 Å for Pd", "hse06_gap_eV": 2.86, "r2scan_rvv10_gap_without_spin_orbit_coupling_eV": 1.49, "spin_orbit_coupling_included": true, "bare_ionisation_energy_eV": 4.82, "bare_electron_affinity_eV": 1.96}, "film": {"formula": "TiO2", "space_group": "P4_2/mnm", "lattice_lengths_A": [4.587, 4.587, 2.957], "face": "(101)", "cells_in_the_ending": 1, "outer_planes_before_relaxing": "O₂, Ti₂ at 0.8 Å, O₂ at 1.5 Å, O₂ at 2.5 Å", "on_the_relaxed_bare_face": "each element's outermost atom lies at a depth of 0.0 Å for O and 0.8 Å for Ti", "note": "The lattice lengths are the unstrained crystal's, and the bare levels the strained film's.", "hse06_gap_eV": 3.37, "r2scan_rvv10_gap_without_spin_orbit_coupling_eV": 2.2, "spin_orbit_coupling_included": false, "bare_ionisation_energy_eV": 7.39, "bare_electron_affinity_eV": 4.02}, "fit": "2 cells of TiO₂(101) on 1 of La₂Pd₂O₅(110), with [10-1] along [001], in 53.0 Å² and 186 atoms; the film is strained by +2.9% and +2.8% in the plane, and started at −1.7% along its normal", "values": {"valence_offset_eV": -0.94, "conduction_offset_eV": -0.42, "work_of_separation_J_per_m2": 1.69, "shortest_distance_across_A": 1.9, "interface_dipole_eV": 1.63, "alignment": "staggered (type II), with the lower conduction edge in TiO₂ and the higher valence edge in La₂Pd₂O₅"}, "standard_errors": {}, "definitions": {"valence_offset_eV": "The film's valence edge less the substrate's.", "conduction_offset_eV": "The film's conduction edge less the substrate's.", "work_of_separation_J_per_m2": "The energy to part the interface into two relaxed slabs, with the film still strained.", "shortest_distance_across_A": "The shortest distance between an atom of the substrate and one of the film.", "interface_dipole_eV": "How far joining raises the film's levels against the substrate's, from where a common vacuum level puts them."}, "search": ["the learned potential PET-MAD, with D3's dispersion, relaxed 32 placings of 2 pairs of endings, and has a work of separation of 1.88 J/m² for this one", "La₂Pd₂O₅ ends, before relaxing and in one cell of its face, in LaO₂, Pd at 0.5 Å, LaO₂ at 1.0 Å, Pd at 1.4 Å", "TiO₂ ends, before relaxing and in one cell of its face, in O₂, Ti₂ at 0.8 Å, O₂ at 1.5 Å, O₂ at 2.5 Å"], "other_endings": ["ranked 0.79 J/m² behind, while the films were nearly rigid, was the pair with La₂Pd₂O₅ ending in La, O₂ at 1.1 Å, Pd at 1.6 Å, LaO₂ at 2.1 Å", "only the first pair of endings had its film freed, so the others' values aren't given"], "bonding": "shortest distance across 1.90 Å (Ti–O, the film's atom first); contacts within 1.17 times their covalent radii and 0.7 Å of both atoms' shortest: Ti–O 3.8 per nm² at 1.90–1.93 Å, O–La 7.5 per nm² at 2.36–2.70 Å", "structure": {"cell_A": [[5.611, 0.0, 0.0], [0.0, 9.444, 0.0], [0.0, 0.0, 56.0]], "symbols": "O O La Pd O O La Pd O O Pd La O O Pd La O O O O La Pd O O La Pd O O Pd La O O Pd La O O O O La Pd O O La Pd O O Pd La O O Pd La O O O O La Pd O O La Pd O O Pd La O O Pd La O O O O La Pd O O La Pd O O Pd La O O Pd La O O O O Ti Ti O O O O Ti Ti O O O O Ti Ti O O O O Ti Ti O O O O Ti Ti O O O O Ti Ti O O O O Ti Ti O O O O Ti Ti O O O O Ti Ti O O O O Ti Ti O O O O Ti Ti O O O O Ti Ti O O O O Ti Ti O O O O Ti Ti O O O O Ti Ti O O O O Ti Ti O O", "substrate_atoms": 90, "positions_from_the_learned_potential_A": [[1.45, 3.62, 6.84], [4.16, 3.63, 6.84], [5.61, 8.3, 6.99], [2.8, 5.05, 7.23], [4.2, 6.57, 7.61], [1.41, 6.57, 7.62], [2.81, 1.97, 7.87], [0.0, 3.37, 8.17], [4.23, 9.4, 8.37], [1.38, 9.4, 8.36], [5.61, 6.08, 9.02], [2.81, 7.66, 9.33], [1.38, 2.85, 9.62], [4.24, 2.85, 9.62], [2.8, 4.28, 10.0], [0.0, 0.75, 10.29], [4.17, 5.72, 10.44], [1.44, 5.72, 10.44], [1.43, 8.5, 11.41], [4.18, 8.5, 11.41], [5.61, 3.98, 11.55], [2.81, 0.45, 11.93], [4.25, 1.86, 12.32], [1.36, 1.86, 12.32], [2.81, 6.47, 12.54], [0.0, 8.09, 12.83], [4.21, 4.72, 13.28], [1.4, 4.72, 13.28], [0.0, 1.35, 13.74], [2.81, 2.97, 14.02], [1.36, 7.58, 14.25], [4.25, 7.58, 14.25], [2.81, 8.99, 14.63], [0.0, 5.46, 15.03], [4.17, 0.97, 15.15], [1.45, 0.97, 15.15], [1.45, 3.76, 16.14], [4.17, 3.76, 16.14], [0.0, 8.7, 16.26], [2.81, 5.18, 16.66], [4.25, 6.58, 17.04], [1.36, 6.58, 17.04], [2.81, 1.75, 17.27], [0.0, 3.37, 17.55], [4.21, 0.0, 18.01], [1.4, 0.0, 18.01], [0.0, 6.07, 18.46], [2.81, 7.7, 18.75], [1.36, 2.86, 18.97], [4.25, 2.86, 18.97], [2.81, 4.27, 19.35], [0.0, 0.74, 19.75], [4.17, 5.69, 19.87], [1.45, 5.69, 19.87], [1.45, 8.48, 20.86], [4.17, 8.48, 20.86], [0.0, 3.98, 20.98], [2.81, 0.45, 21.38], [4.25, 1.86, 21.76], [1.36, 1.86, 21.76], [2.81, 6.47, 21.99], [0.0, 8.09, 22.27], [4.21, 4.72, 22.73], [1.4, 4.72, 22.73], [0.0, 1.35, 23.18], [2.81, 2.97, 23.47], [1.36, 7.58, 23.69], [4.25, 7.58, 23.69], [2.81, 8.99, 24.08], [0.01, 5.49, 24.46], [4.2, 0.93, 24.59], [1.42, 0.93, 24.58], [1.49, 3.81, 25.5], [4.18, 3.82, 25.52], [5.58, 8.65, 25.84], [2.82, 5.19, 26.15], [4.25, 6.57, 26.7], [1.32, 6.5, 26.67], [2.86, 1.68, 26.6], [0.04, 3.42, 26.85], [4.21, 9.43, 27.64], [1.41, 0.05, 27.44], [5.58, 5.94, 28.11], [2.68, 7.66, 28.42], [1.48, 2.88, 28.15], [4.24, 2.9, 28.17], [2.84, 4.22, 28.8], [0.1, 1.17, 29.06], [4.14, 5.68, 29.52], [1.34, 5.31, 29.56], [0.39, 5.52, 49.16], [3.19, 5.22, 49.16], [1.78, 4.42, 48.41], [4.58, 6.32, 48.41], [2.84, 7.48, 47.79], [0.03, 7.97, 47.79], [4.43, 5.61, 46.76], [1.62, 5.12, 46.76], [5.58, 4.08, 46.1], [2.78, 6.67, 46.1], [1.24, 7.47, 45.36], [4.04, 7.98, 45.36], [2.79, 5.65, 44.38], [5.58, 5.08, 44.37], [3.94, 4.25, 43.65], [1.13, 6.59, 43.61], [5.22, 7.45, 42.93], [2.41, 8.02, 42.92], [1.16, 5.65, 41.94], [3.95, 5.11, 41.93], [2.29, 4.25, 41.21], [5.09, 6.59, 41.17], [3.58, 7.45, 40.48], [0.76, 8.02, 40.47], [5.12, 5.65, 39.5], [2.31, 5.11, 39.48], [0.64, 4.25, 38.77], [3.44, 6.59, 38.73], [1.93, 7.45, 38.04], [4.73, 8.02, 38.03], [3.47, 5.65, 37.06], [0.66, 5.11, 37.04], [4.61, 4.25, 36.33], [1.8, 6.59, 36.28], [0.31, 7.43, 35.54], [3.11, 8.0, 35.56], [1.83, 5.64, 34.58], [4.63, 5.12, 34.58], [2.85, 4.2, 33.91], [0.16, 6.46, 33.81], [4.32, 7.44, 33.08], [1.52, 7.92, 33.13], [0.16, 5.64, 32.03], [2.91, 5.08, 32.08], [1.19, 4.15, 31.12], [4.02, 6.28, 31.33], [3.05, 7.73, 30.79], [0.75, 8.57, 30.03], [0.39, 0.79, 49.16], [3.19, 0.5, 49.16], [1.78, 9.14, 48.41], [4.58, 1.59, 48.41], [2.84, 2.76, 47.79], [0.03, 3.25, 47.79], [4.43, 0.89, 46.76], [1.62, 0.4, 46.76], [5.58, 8.8, 46.1], [2.78, 1.94, 46.1], [1.24, 2.75, 45.36], [4.04, 3.26, 45.36], [2.79, 0.93, 44.38], [5.58, 0.36, 44.37], [3.94, 8.97, 43.65], [1.13, 1.86, 43.61], [5.22, 2.73, 42.93], [2.41, 3.3, 42.92], [1.16, 0.92, 41.94], [3.95, 0.39, 41.93], [2.29, 8.97, 41.21], [5.09, 1.86, 41.17], [3.58, 2.73, 40.48], [0.76, 3.3, 40.47], [5.12, 0.92, 39.5], [2.31, 0.39, 39.48], [0.64, 8.97, 38.77], [3.44, 1.86, 38.73], [1.93, 2.73, 38.04], [4.73, 3.3, 38.03], [3.47, 0.92, 37.06], [0.66, 0.39, 37.04], [4.61, 8.97, 36.33], [1.8, 1.86, 36.28], [0.31, 2.71, 35.57], [3.06, 3.33, 35.59], [1.85, 0.92, 34.57], [4.66, 0.34, 34.57], [3.23, 8.81, 33.86], [0.41, 1.77, 33.79], [4.22, 2.8, 33.28], [1.4, 3.3, 33.14], [0.21, 0.92, 32.09], [3.06, 0.44, 32.18], [1.56, 8.86, 31.58], [3.97, 2.09, 31.7], [2.52, 2.69, 30.83], [5.36, 3.13, 30.77]], "relaxed_positions_A": [[1.45, 3.62, 6.84], [4.16, 3.63, 6.84], [5.61, 8.3, 6.99], [2.8, 5.05, 7.23], [4.2, 6.57, 7.61], [1.41, 6.57, 7.62], [2.81, 1.97, 7.87], [0.0, 3.37, 8.17], [4.23, 9.4, 8.37], [1.38, 9.4, 8.36], [5.61, 6.08, 9.02], [2.81, 7.66, 9.33], [1.38, 2.85, 9.62], [4.24, 2.85, 9.62], [2.8, 4.28, 10.0], [0.0, 0.75, 10.29], [4.17, 5.72, 10.44], [1.44, 5.72, 10.44], [1.43, 8.5, 11.41], [4.18, 8.5, 11.41], [5.61, 3.98, 11.55], [2.81, 0.45, 11.93], [4.25, 1.86, 12.32], [1.36, 1.86, 12.32], [2.81, 6.47, 12.54], [0.0, 8.09, 12.83], [4.21, 4.72, 13.28], [1.4, 4.72, 13.28], [0.0, 1.35, 13.74], [2.81, 2.97, 14.02], [1.36, 7.58, 14.25], [4.25, 7.58, 14.25], [2.81, 8.99, 14.63], [0.0, 5.46, 15.03], [4.17, 0.97, 15.15], [1.45, 0.97, 15.15], [1.45, 3.76, 16.14], [4.17, 3.76, 16.14], [0.0, 8.7, 16.26], [2.81, 5.18, 16.66], [4.25, 6.58, 17.04], [1.36, 6.58, 17.04], [2.81, 1.75, 17.27], [0.0, 3.37, 17.55], [4.21, 0.0, 18.01], [1.4, 0.0, 18.01], [0.0, 6.07, 18.46], [2.81, 7.7, 18.75], [1.36, 2.86, 18.97], [4.25, 2.86, 18.97], [2.81, 4.27, 19.35], [0.0, 0.74, 19.75], [4.17, 5.69, 19.87], [1.45, 5.69, 19.87], [1.45, 8.48, 20.86], [4.17, 8.48, 20.86], [0.0, 3.98, 20.98], [2.81, 0.45, 21.38], [4.25, 1.86, 21.76], [1.36, 1.86, 21.76], [2.81, 6.47, 21.99], [0.0, 8.09, 22.27], [4.21, 4.72, 22.73], [1.4, 4.72, 22.73], [0.0, 1.35, 23.18], [2.81, 2.97, 23.47], [1.36, 7.58, 23.69], [4.25, 7.58, 23.69], [2.81, 8.99, 24.08], [0.01, 5.49, 24.46], [4.19, 0.94, 24.6], [1.42, 0.94, 24.58], [1.49, 3.81, 25.51], [4.17, 3.82, 25.52], [5.57, 8.66, 25.82], [2.82, 5.2, 26.16], [4.24, 6.59, 26.69], [1.32, 6.52, 26.66], [2.85, 1.7, 26.6], [0.03, 3.42, 26.86], [4.19, 9.44, 27.64], [1.4, 0.05, 27.44], [5.58, 5.96, 28.1], [2.67, 7.67, 28.39], [1.46, 2.87, 28.17], [4.22, 2.9, 28.17], [2.83, 4.22, 28.82], [0.08, 1.18, 29.05], [4.14, 5.67, 29.52], [1.32, 5.32, 29.56], [0.34, 5.51, 49.15], [3.15, 5.25, 49.15], [1.73, 4.45, 48.4], [4.54, 6.31, 48.4], [2.77, 7.5, 47.77], [-0.03, 7.98, 47.77], [4.37, 5.62, 46.74], [1.57, 5.14, 46.74], [5.52, 4.05, 46.09], [2.71, 6.71, 46.1], [1.17, 7.47, 45.33], [3.97, 8.0, 45.33], [2.73, 5.67, 44.35], [5.54, 5.09, 44.35], [3.83, 4.32, 43.61], [1.03, 6.43, 43.6], [5.18, 7.43, 42.88], [2.37, 8.04, 42.89], [1.09, 5.65, 41.89], [3.89, 5.1, 41.89], [2.37, 4.12, 41.16], [5.17, 6.64, 41.17], [3.54, 7.46, 40.44], [0.73, 8.0, 40.44], [5.08, 5.64, 39.45], [2.26, 5.1, 39.45], [0.62, 4.31, 38.74], [3.44, 6.48, 38.66], [1.91, 7.45, 38.0], [4.7, 8.0, 38.01], [3.47, 5.64, 37.02], [0.64, 5.11, 37.01], [4.63, 4.2, 36.19], [1.71, 6.63, 36.3], [0.25, 7.46, 35.55], [3.07, 8.01, 35.57], [1.79, 5.66, 34.58], [4.61, 5.12, 34.57], [2.78, 4.23, 33.91], [0.15, 6.52, 33.74], [4.28, 7.45, 33.1], [1.46, 7.91, 33.12], [0.13, 5.65, 32.03], [2.87, 5.09, 32.08], [1.18, 4.16, 31.08], [4.0, 6.27, 31.31], [3.04, 7.74, 30.77], [0.73, 8.58, 30.03], [0.35, 0.79, 49.15], [3.15, 0.53, 49.15], [1.74, 9.17, 48.4], [4.54, 1.59, 48.4], [2.77, 2.78, 47.77], [-0.03, 3.26, 47.77], [4.37, 0.9, 46.74], [1.57, 0.41, 46.74], [5.52, 8.76, 46.1], [2.71, 2.0, 46.1], [1.17, 2.76, 45.33], [3.97, 3.28, 45.33], [2.72, 0.95, 44.35], [5.53, 0.36, 44.35], [3.8, 9.03, 43.63], [1.01, 1.7, 43.62], [5.17, 2.72, 42.89], [2.37, 3.33, 42.88], [1.08, 0.95, 41.9], [3.9, 0.37, 41.9], [2.45, 8.85, 41.14], [5.2, 1.91, 41.18], [3.53, 2.74, 40.44], [0.72, 3.29, 40.43], [5.08, 0.92, 39.46], [2.26, 0.37, 39.46], [0.68, 9.02, 38.82], [3.53, 1.93, 38.67], [1.91, 2.73, 38.01], [4.7, 3.29, 38.01], [3.46, 0.92, 37.03], [0.64, 0.37, 37.03], [4.61, 8.93, 36.42], [1.74, 1.85, 36.34], [0.26, 2.72, 35.59], [3.03, 3.34, 35.59], [1.83, 0.92, 34.58], [4.65, 0.35, 34.58], [3.22, 8.88, 33.92], [0.38, 1.74, 33.77], [4.18, 2.81, 33.28], [1.35, 3.31, 33.17], [0.19, 0.92, 32.11], [3.05, 0.44, 32.19], [1.58, 8.83, 31.57], [3.95, 2.11, 31.7], [2.47, 2.7, 30.85], [5.33, 3.13, 30.76]], "largest_force_eV_per_A": 0.024}, "notes_on_the_results": {"warnings": ["The joined cell has rearranged, moving an atom of O in TiO₂ by 1.3 Å, and another search could end elsewhere.", "The crystals have begun to react or mix, and the values include that. These atoms have lost at least half of their shortest bonds to their own crystal, and are bonded to the other: 1 O of TiO₂ (from Ti to La).", "The film is thin, and has vacuum above it, so one under an electrode could keep more polarisation. Where the cell is wide enough, it may have lost its field by splitting into columns that are polarised in opposite directions, in a pattern that depends on the cell and can differ between the joined cell and the film alone. The comparison with measurements had nearly rigid films, and doesn't test a freed one.", "The pairs of endings were ranked with nearly rigid films, and another could come first if its film were freed too. The standard errors don't allow for that, or for a tie."]}, "run_times": ["structure search with the learned potential PET-MAD and D3 (186 atoms): 387 s on 16 vCPUs (Intel Xeon).", "r²SCAN+rVV10 potentials and edges of a bulk crystal in our DFT code, 2 runs (6 to 18 atoms): 4 to 8 s each on 16 vCPUs (AMD EPYC).", "HSE06 band edges of a bulk crystal in our DFT code, 2 runs (6 to 18 atoms): 6 to 20 s each on 16 vCPUs (AMD EPYC, Intel Xeon).", "r²SCAN+rVV10 relaxation of a slab in our DFT code, 5 runs (90 to 186 atoms): 225 to 2,372 s each on 16 vCPUs (Intel Xeon).", "r²SCAN+rVV10 single point of a slab in our DFT code, 5 runs (90 to 186 atoms): 47 to 351 s each on 16 vCPUs (AMD EPYC, Intel Xeon).", "r²SCAN+rVV10 single point of a slab in our DFT code, 2 runs (186 atoms): 152 to 154 s each on 16 vCPUs (AMD EPYC).", "r²SCAN+rVV10 single point of a slab in our DFT code, 3 runs (90 to 96 atoms): 49 to 83 s each on 8 vCPUs (AMD EPYC, Intel Xeon).", "potentials and band edges of a bulk crystal in our DFT code, in r²SCAN+rVV10, 2 runs (6 to 18 atoms): 4 to 6 s each on 16 vCPUs (AMD EPYC).", "r²SCAN+rVV10 relaxation of a slab in our DFT code, by its own optimiser, 2 runs (96 to 186 atoms): 142 to 469 s each on 32 vCPUs (AMD EPYC, Intel Xeon).", "HSE06 band edges of La₂Pd₂O₅, at listed points and over the zone, in our DFT code (18 atoms): 20 s on 16 vCPUs (Intel Xeon).", "HSE06 band edges of TiO₂, at listed points and over the zone, in our DFT code (6 atoms): 10 s on 16 vCPUs (AMD EPYC)."]}